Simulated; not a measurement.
{"series": "Single impacts of Ar on Si(100)-(2×1), with one Cl on each dimer atom, along the normal, aimed at a point 0.1 Å from the highest Si atom", "what_changes": "the impact's energy", "about": "These values are gathered from the members' own records, and the series may have further members that aren't given here. A pair of members is compared in the methods that have both. The methods disagree on it if two put it in opposite orders, each by more than any stated margin, and it's otherwise too close to tell if one is within that margin. Signs are counted likewise. A percentage is null where the mean size is within the margin. Agreement between methods doesn't show that they're right.", "quantities": [{"quantity": "the share of its energy that the projectile takes away, in %", "methods_and_checks": ["Each value is from one trajectory of a neutral atom into a slab at rest, by Born–Oppenheimer dynamics in VASP in the functional that is named. It hasn't been checked against measurements. The periodic cells are small, which can change what leaves and the damage. Such cells were tested against much larger ones with Ar, on a learned potential. Where either cell lost an atom off its top, both lost as many in about 70%. The counts of broken bonds differed by 28% of their mean. Bonds are judged by distance."], "members": [{"member": "15 eV", "note": "In r²SCAN: The Ar is reflected, and keeps 0.13 eV (0.9% of its energy). Nothing else leaves within 505 fs. Once relaxed, atoms of the slab that have moved by over 1 Å: 1 Si and 4 Cl (the deepest began level with the host's top). The furthest move is 3.70 Å. Bonds between its remaining atoms that are broken: 2 Si–Si and 2 Si–Cl. New ones: 3 Si–Cl (2.08 to 2.46 Å). Its own record lists a doubt.", "r²SCAN": 0.9}, {"member": "25 eV", "note": "In r²SCAN: The Ar is reflected, and keeps 0.42 eV (1.7% of its energy). Nothing else leaves within 449 fs. Once relaxed, atoms of the slab that have moved by over 1 Å: 2 Cl (the deepest began 1.9 Å above the host's top), of which 2 took a like atom's place. The furthest move is 3.89 Å. Bonds between its remaining atoms that are broken: 2 Si–Cl. New ones: 2 Si–Cl (2.06 Å). That is only a rearrangement, within 0.2 eV of the untouched slab's energy. Its own record lists a doubt.", "r²SCAN": 1.7}, {"member": "35 eV", "note": "In r²SCAN: The Ar is reflected, and keeps 1.31 eV (3.8% of its energy). Nothing else leaves within 554 fs. Once relaxed, atoms of the slab that have moved by over 1 Å: 2 Cl (the deepest began 1.9 Å above the host's top), of which 1 took a like atom's place. The furthest move is 8.94 Å. Bonds between its remaining atoms that are broken: 2 Si–Cl and 1 Si–Si. New ones: 3 Si–Cl (2.06 to 2.15 Å). Its own record lists a doubt.", "r²SCAN": 3.8}, {"member": "50 eV", "note": "In r²SCAN: The Ar is reflected, and keeps 1.58 eV (3.2% of its energy). Nothing else leaves within 595 fs. Its own record lists a doubt.", "r²SCAN": 3.2}, {"member": "75 eV", "note": "In r²SCAN: The Ar is reflected, and keeps 1.41 eV (1.9% of its energy). Knocked off the top: Cl. Once relaxed, atoms of the slab that have moved by over 1 Å: 3 Si and 1 Cl (the deepest began 6.6 Å beneath the host's top), of which 1 took a like atom's place. The furthest move is 10.45 Å. Bonds between its remaining atoms that are broken: 9 Si–Si and 1 Si–Cl. New ones: 8 Si–Si and 2 Si–Cl (2.14 to 2.48 Å). Its own record lists a doubt.", "r²SCAN": 1.9}]}, {"quantity": "the projectile's greatest depth beneath the host's highest atom, in Å", "methods_and_checks": ["Each value is from one trajectory of a neutral atom into a slab at rest, by Born–Oppenheimer dynamics in VASP in the functional that is named. It hasn't been checked against measurements."], "members": [{"member": "15 eV", "note": "Its own record lists a doubt.", "r²SCAN": -2.62}, {"member": "25 eV", "note": "Its own record lists a doubt.", "r²SCAN": -1.89}, {"member": "35 eV", "note": "Its own record lists a doubt.", "r²SCAN": -1.26}, {"member": "50 eV", "note": "Its own record lists a doubt.", "r²SCAN": -0.83}, {"member": "75 eV", "note": "Its own record lists a doubt.", "r²SCAN": -0.34}]}, {"quantity": "the greatest kinetic energy of any of the slab's atoms, in eV", "methods_and_checks": ["Each value is from one trajectory of a neutral atom into a slab at rest, by Born–Oppenheimer dynamics in VASP in the functional that is named. It hasn't been checked against measurements."], "members": [{"member": "15 eV", "note": "Its own record lists a doubt.", "r²SCAN": 8.73}, {"member": "25 eV", "note": "Its own record lists a doubt.", "r²SCAN": 14.95}, {"member": "35 eV", "note": "Its own record lists a doubt.", "r²SCAN": 20.71}, {"member": "50 eV", "note": "Its own record lists a doubt.", "r²SCAN": 28.18}, {"member": "75 eV", "note": "Its own record lists a doubt.", "r²SCAN": 37.91}]}, {"quantity": "the potential energy at the step with the greatest force on the projectile, in eV", "methods_and_checks": ["Single points in VASP on structures from one r²SCAN trajectory for each member, counted from the slab at rest and the projectile far away. All the methods share those structures, and what an impact leaves is partly chance, so their agreement doesn't make a jump between members a trend. No such energy has been checked against a measurement."], "members": [{"member": "15 eV", "note": "Its own record lists a doubt.", "r²SCAN": 6.93, "r²SCAN+rVV10": 6.82, "PBEsol": 6.4, "RPBE": 7.09}, {"member": "25 eV", "note": "Its own record lists a doubt.", "r²SCAN": 10.74, "r²SCAN+rVV10": 10.63, "PBEsol": 10.01, "RPBE": 10.84}, {"member": "35 eV", "note": "Its own record lists a doubt.", "r²SCAN": 14.34, "r²SCAN+rVV10": 14.2, "PBEsol": 13.43, "RPBE": 14.39}, {"member": "50 eV", "note": "Its own record lists a doubt.", "r²SCAN": 19.18, "r²SCAN+rVV10": 19.03, "PBEsol": 18.09, "RPBE": 19.21}, {"member": "75 eV", "note": "Its own record lists a doubt.", "r²SCAN": 26.18, "r²SCAN+rVV10": 26.0, "PBEsol": 24.89, "RPBE": 26.22}], "agreement": {"margin": 0.2, "all methods": {"on_each_member's_sign": {"agree": 5, "disagree": 0}, "on_each_pair's_order": {"agree": 10, "disagree": 0}}, "r²SCAN+rVV10 against r²SCAN": {"on_each_member's_sign": {"agree": 5, "disagree": 0}, "on_each_pair's_order": {"agree": 10, "disagree": 0}, "mean_difference": -0.138, "mean_absolute_difference_as_percent_of_the_mean_size": 0.9, "mean_absolute_difference_in_changes_between_members_as_percent_of_their_mean_size": 0.4}, "PBEsol against r²SCAN": {"on_each_member's_sign": {"agree": 5, "disagree": 0}, "on_each_pair's_order": {"agree": 10, "disagree": 0}, "mean_difference": -0.91, "mean_absolute_difference_as_percent_of_the_mean_size": 5.9, "mean_absolute_difference_in_changes_between_members_as_percent_of_their_mean_size": 4.0}, "RPBE against r²SCAN": {"on_each_member's_sign": {"agree": 5, "disagree": 0}, "on_each_pair's_order": {"agree": 10, "disagree": 0}, "mean_difference": 0.076, "mean_absolute_difference_as_percent_of_the_mean_size": 0.5, "mean_absolute_difference_in_changes_between_members_as_percent_of_their_mean_size": 0.7}}}, {"quantity": "the lasting energy of the relaxed slab and of all that left it, in eV", "methods_and_checks": ["Single points in VASP on structures from one r²SCAN trajectory for each member, counted from the slab at rest and the projectile far away. All the methods share those structures, and what an impact leaves is partly chance, so their agreement doesn't make a jump between members a trend. No such energy has been checked against a measurement. The periodic cells are small, which can change what leaves and the damage. Such cells were tested against much larger ones with Ar, on a learned potential. Where either cell lost an atom off its top, both lost as many in about 70%. The counts of broken bonds differed by 28% of their mean. Bonds are judged by distance."], "members": [{"member": "15 eV", "note": "One k-point couples the damage to its periodic images, so each method's value includes +0.23 eV, by which a shifted 2×2 mesh changes r²SCAN's on the same structures. Its own record lists a doubt.", "r²SCAN": 4.78, "r²SCAN+rVV10": 4.63, "PBEsol": 4.13, "RPBE": 5.01}, {"member": "25 eV", "note": "One k-point couples the damage to its periodic images, so each method's value includes +0.02 eV, by which a shifted 2×2 mesh changes r²SCAN's on the same structures. Its own record lists a doubt.", "r²SCAN": 0.02, "r²SCAN+rVV10": 0.01, "PBEsol": 0.0, "RPBE": 0.11}, {"member": "35 eV", "note": "One k-point couples the damage to its periodic images, so each method's value includes +0.24 eV, by which a shifted 2×2 mesh changes r²SCAN's on the same structures. Its own record lists a doubt.", "r²SCAN": 5.05, "r²SCAN+rVV10": 4.95, "PBEsol": 4.24, "RPBE": 4.93}, {"member": "50 eV", "note": "It's left out, since a chain of replacements ran round the periodic cell. Its own record lists a doubt."}, {"member": "75 eV", "note": "One k-point couples the damage to its periodic images, so each method's value includes +0.55 eV, by which a shifted 2×2 mesh changes r²SCAN's on the same structures. Its own record lists a doubt.", "r²SCAN": 11.13, "r²SCAN+rVV10": 11.12, "PBEsol": 10.19, "RPBE": 10.61}], "agreement": {"margin": 0.3, "all methods": {"on_each_member's_sign": {"agree": 3, "disagree": 0, "too_close_to_tell": 1}, "on_each_pair's_order": {"agree": 5, "disagree": 0, "too_close_to_tell": 1}}, "r²SCAN+rVV10 against r²SCAN": {"on_each_member's_sign": {"agree": 3, "disagree": 0, "too_close_to_tell": 1}, "on_each_pair's_order": {"agree": 5, "disagree": 0, "too_close_to_tell": 1}, "mean_difference": -0.0675, "mean_absolute_difference_as_percent_of_the_mean_size": 1.3, "mean_absolute_difference_in_changes_between_members_as_percent_of_their_mean_size": 1.5}, "PBEsol against r²SCAN": {"on_each_member's_sign": {"agree": 3, "disagree": 0, "too_close_to_tell": 1}, "on_each_pair's_order": {"agree": 5, "disagree": 0, "too_close_to_tell": 1}, "mean_difference": -0.605, "mean_absolute_difference_as_percent_of_the_mean_size": 11.5, "mean_absolute_difference_in_changes_between_members_as_percent_of_their_mean_size": 8.7}, "RPBE against r²SCAN": {"on_each_member's_sign": {"agree": 3, "disagree": 0, "too_close_to_tell": 1}, "on_each_pair's_order": {"agree": 5, "disagree": 0, "too_close_to_tell": 1}, "mean_difference": -0.08, "mean_absolute_difference_as_percent_of_the_mean_size": 4.6, "mean_absolute_difference_in_changes_between_members_as_percent_of_their_mean_size": 7.3}}}]}